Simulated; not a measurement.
{"series": "Wet etching by H₂O₂ with F⁻, as an oxidant, with 3 further water molecules: Si–SiH₃, with OH or F on the centre", "what_changes": "the number of F groups on the centre", "about": "These values are gathered from the members' own records, and the series may have further members that aren't given here. A pair of members is compared in the methods that have both. The methods disagree on it if two put it in opposite orders, each by more than any stated margin, and it's otherwise too close to tell if one is within that margin. Signs are counted likewise. A percentage is null where the mean size is within the margin. Agreement between methods doesn't show that they're right.", "quantities": [{"quantity": "the free-energy barrier at 25 °C, in kJ/mol, as the largest rise from the separate reactants, their complex or an intermediate", "methods_and_checks": ["Each cluster is a free molecule, whose name gives the bond that breaks after a dash, or as atoms 1 and 2 of its SMILES, and one step's rate isn't a film's etch rate. The functionals' values are def2-TZVPD single points by PySCF 2.15.1, in SMD water unless another continuum is named, on B3LYP-D4's structures, which a learned potential proposed, and with B3LYP-D4's vibrations. Any CCSD(T) is Psi4 1.11's DLPNO, with MP2's correction to the basis limit and ωB97M-V's solvation. The separate reactants are the cluster alone, and the etchant with its waters, each at 1 mol/L but for water, which is pure. Every method's barrier is along the path whose top is the lowest found by ωB97M-V, though it may start from a minimum beside that path, and every method's highest free energy is on that same path, which needn't be the lowest by the other methods. These calculations missed their check against measurements. ωB97M-V's barriers are 13 kJ/mol (17%) off on average for molecules in water, and order 49 of 53 clearly different pairs rightly, but its differences are about as far off as the measured ones are large. Against films' etch rates it's 27 kJ/mol (30%) off for Si, Ge and their compounds, and 44 (54%) too low for metals' oxides. It orders only 24 of 35 clear pairs of films rightly, and wrongly makes nitride faster than silica in dilute HF, and Ge slower than Si in H₂O₂.", "In our oxidations by peroxides, ωB97M-V is on average 14 kJ/mol (about 12% of the barrier) above CCSD(T) at 100 highest saddles whose O–O is over 1.7 Å, by up to 49, but on average level with it at 292 shorter ones. So a barrier with a long O–O is probably too high, and its choice between two mechanisms with unlike O–O lengths is unreliable.", "The products' complex is the lowest oxidised form that was found, which may lie further steps beyond the last saddle.", "The etchant's parts start together, and the cost of bringing them together from a dilute bath is left out."], "members": [{"member": "Si(OH)₃–SiH₃", "note": "Oxidation in several steps. Its zero leaves out the coming together of F⁻ and H₂O₂ from a dilute bath, whose free energy is −6 kJ/mol by ωB97M-V at 1 mol/L, from three waters round each.", "ωB97M-V": 95.0, "PBE0-D3(BJ)": 82.9, "r²SCAN-D4": 56.9, "LC-ωPBE-D3(BJ)": 123.6, "CCSD(T)": 87.5, "ωB97M-V in C-PCM": 80.8}, {"member": "SiF₃–SiH₃", "note": "Oxidation in several steps. Its zero leaves out the coming together of F⁻ and H₂O₂ from a dilute bath, whose free energy is −6 kJ/mol by ωB97M-V at 1 mol/L, from three waters round each.", "ωB97M-V": 62.4, "PBE0-D3(BJ)": 52.3, "LC-ωPBE-D3(BJ)": 80.2, "ωB97M-V in C-PCM": 67.8}]}, {"quantity": "the path's highest free energy above the separate reactants at 25 °C, in kJ/mol", "methods_and_checks": ["Each cluster is a free molecule, whose name gives the bond that breaks after a dash, or as atoms 1 and 2 of its SMILES, and one step's rate isn't a film's etch rate. The functionals' values are def2-TZVPD single points by PySCF 2.15.1, in SMD water unless another continuum is named, on B3LYP-D4's structures, which a learned potential proposed, and with B3LYP-D4's vibrations. Any CCSD(T) is Psi4 1.11's DLPNO, with MP2's correction to the basis limit and ωB97M-V's solvation. The separate reactants are the cluster alone, and the etchant with its waters, each at 1 mol/L but for water, which is pure. Every method's barrier is along the path whose top is the lowest found by ωB97M-V, though it may start from a minimum beside that path, and every method's highest free energy is on that same path, which needn't be the lowest by the other methods. These calculations missed their check against measurements. ωB97M-V's barriers are 13 kJ/mol (17%) off on average for molecules in water, and order 49 of 53 clearly different pairs rightly, but its differences are about as far off as the measured ones are large. Against films' etch rates it's 27 kJ/mol (30%) off for Si, Ge and their compounds, and 44 (54%) too low for metals' oxides. It orders only 24 of 35 clear pairs of films rightly, and wrongly makes nitride faster than silica in dilute HF, and Ge slower than Si in H₂O₂.", "In our oxidations by peroxides, ωB97M-V is on average 14 kJ/mol (about 12% of the barrier) above CCSD(T) at 100 highest saddles whose O–O is over 1.7 Å, by up to 49, but on average level with it at 292 shorter ones. So a barrier with a long O–O is probably too high, and its choice between two mechanisms with unlike O–O lengths is unreliable.", "The products' complex is the lowest oxidised form that was found, which may lie further steps beyond the last saddle.", "The etchant's parts start together, and the cost of bringing them together from a dilute bath is left out."], "members": [{"member": "Si(OH)₃–SiH₃", "ωB97M-V": 95.0, "PBE0-D3(BJ)": 82.9, "r²SCAN-D4": 56.9, "LC-ωPBE-D3(BJ)": 123.6, "CCSD(T)": 87.5, "ωB97M-V in C-PCM": 80.8}, {"member": "SiF₃–SiH₃", "ωB97M-V": 47.7, "PBE0-D3(BJ)": 42.5, "LC-ωPBE-D3(BJ)": 72.8, "ωB97M-V in C-PCM": 49.1}]}]}